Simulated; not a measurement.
{"material": "amorphous Ge₂₆Sb₁₀As₆Se₃₃.₆Te₂₄.₄", "family": "chalcogenide glasses", "design": {"Ge": 26, "As": 6, "Sb": 10, "Si": 0, "Ga": 0, "chalcogens": {"Se": 58, "Te": 42}}, "nominal_atomic_percent": {"Ge": 26, "Sb": 10, "As": 6, "Se": 33.64, "Te": 24.36}, "method": "One small cell of this glass, which a learned potential quenched from the melt. r²SCAN-D3 in the DFT code relaxed the atoms without spin, in a cell whose volume the potential had set, and HSE06 was run on the result. A gap lies between a cell's highest filled and lowest empty levels at Γ. The gap without tail states leaves about four orbitals per hundred atoms out of each band. The formation energy is from the elements' crystals, with no correction. The quench is many orders of magnitude faster than any real melt's, and the glass has no hydrogen or pores, so a deposited film may be denser or lighter. This composition may crystallise or unmix when it is really melted. In tests r²SCAN-D3 lowered the potential's resting cells by 20 to 75 meV/atom, so the potential's structures are approximate.", "check_against_measurements": "None of these values has been checked against measurements.", "atoms_in_the_cell": {"As": 4, "Ge": 21, "Sb": 8, "Se": 27, "Te": 20}, "shows_crystalline_order": false, "formation_energy_ev_per_atom": -0.056, "r2scan_gap_ev": 0.385, "r2scan_gap_without_tail_states_ev": 1.084, "hse06_gap_ev": 0.58, "hse06_gap_without_tail_states_ev": 1.44, "relaxation": {"converged": true, "steps": 20, "energy_change_ev": -2.442, "largest_force_left_ev_per_angstrom": 0.027}, "structure_from_the_learned_potential": {"cubic_cell_side_angstrom": 13.638, "positions_angstrom": {"As": [[0.217, 10.433, 7.69], [9.275, 0.836, 7.375], [6.255, 6.618, 3.852], [8.569, 0.282, 9.743]], "Ge": [[4.631, 11.03, 13.611], [4.261, 0.611, 12.74], [2.456, 11.182, 3.382], [9.782, 1.078, 2.509], [9.824, 4.583, 7.697], [12.44, 3.064, 3.48], [6.573, 9.211, 7.616], [8.047, 13.066, 3.316], [11.084, 4.491, 11.879], [8.147, 11.044, 0.091], [4.272, 7.983, 4.239], [9.719, 7.624, 6.196], [1.812, 8.387, 10.073], [4.294, 6.423, 8.61], [3.188, 5.152, 2.331], [1.042, 5.009, 10.712], [11.259, 12.994, 7.243], [5.6, 12.81, 6.182], [10.207, 13.193, 12.752], [0.321, 13.577, 5.371], [2.28, 3.74, 12.444]], "Sb": [[7.518, 7.585, 9.741], [5.959, 2.311, 2.216], [8.001, 6.085, 12.315], [8.534, 11.232, 9.94], [3.435, 1.594, 8.853], [5.484, 4.44, 5.287], [11.775, 3.581, 0.797], [0.861, 10.93, 0.175]], "Se": [[5.358, 1.473, 7.082], [8.04, 9.276, 5.745], [1.397, 4.465, 0.906], [4.612, 10.121, 3.222], [6.098, 11.425, 8.406], [7.869, 13.393, 13.32], [12.626, 3.882, 10.174], [10.749, 0.64, 10.711], [3.796, 3.168, 3.618], [0.51, 7.165, 11.629], [2.258, 6.801, 3.773], [9.256, 2.989, 1.171], [10.616, 2.05, 4.556], [7.346, 2.977, 4.268], [4.104, 7.826, 10.537], [8.19, 12.888, 5.809], [5.705, 13.455, 2.927], [2.846, 9.356, 13.333], [11.652, 8.301, 5.117], [2.35, 12.265, 5.511], [8.884, 3.957, 11.133], [0.775, 1.816, 3.96], [8.974, 5.486, 5.55], [4.468, 12.205, 11.473], [10.203, 10.784, 12.411], [6.564, 9.516, 12.945], [6.485, 5.512, 8.541]], "Te": [[11.828, 0.043, 1.096], [2.483, 4.486, 8.436], [8.705, 10.655, 2.569], [5.58, 2.157, 10.684], [5.385, 6.199, 1.421], [10.203, 7.172, 8.811], [1.339, 10.94, 10.001], [12.489, 4.474, 7.026], [4.853, 4.322, 12.243], [0.33, 9.838, 2.731], [0.637, 7.848, 7.777], [2.38, 12.962, 1.456], [11.457, 6.335, 1.462], [10.729, 7.107, 12.423], [1.721, 1.264, 11.892], [11.06, 10.729, 8.519], [4.091, 8.496, 6.844], [12.52, 5.543, 4.485], [11.85, 12.156, 4.82], [13.457, 0.654, 7.825]]}}, "structure_relaxed_by_dft": {"cubic_cell_side_angstrom": 13.638, "positions_angstrom": {"As": [[13.342, 10.604, 8.039], [9.246, 0.992, 7.203], [6.434, 7.095, 3.452], [8.558, 0.602, 9.671]], "Ge": [[4.757, 11.043, 0.165], [4.404, 0.659, 12.648], [2.35, 11.23, 3.52], [10.13, 0.987, 2.512], [9.557, 4.583, 7.7], [12.781, 3.051, 3.584], [6.459, 9.231, 7.802], [8.218, 13.218, 3.24], [10.884, 3.904, 11.862], [8.283, 10.851, 0.157], [4.32, 7.967, 4.296], [9.53, 7.814, 6.371], [1.482, 8.406, 9.974], [4.116, 6.592, 8.629], [3.339, 5.126, 2.332], [0.897, 5.009, 10.8], [11.168, 13.069, 7.246], [5.747, 12.882, 5.86], [10.324, 12.971, 12.786], [0.382, 13.564, 5.571], [2.236, 3.732, 12.466]], "Sb": [[7.344, 7.539, 10.254], [6.049, 2.629, 1.771], [7.963, 5.634, 12.442], [8.013, 11.628, 9.892], [3.842, 1.117, 8.422], [6.458, 4.892, 5.022], [12.139, 3.433, 0.925], [0.961, 10.689, 0.339]], "Se": [[5.637, 1.582, 6.614], [7.716, 9.178, 5.713], [1.463, 4.725, 0.919], [4.458, 10.125, 3.316], [5.974, 11.673, 8.201], [8.01, 13.227, 13.358], [12.65, 3.702, 10.144], [10.806, 0.565, 10.786], [4.174, 3.216, 3.495], [0.406, 7.166, 11.697], [2.459, 6.492, 4.067], [9.628, 2.522, 0.787], [10.826, 2.066, 4.508], [7.878, 3.653, 3.269], [3.873, 8.118, 10.41], [8.336, 12.807, 5.735], [5.958, 0.153, 2.809], [3.005, 9.292, 13.391], [11.536, 8.466, 5.464], [2.35, 12.191, 5.72], [8.673, 3.81, 10.745], [1.089, 1.752, 4.235], [9.072, 5.613, 5.414], [4.574, 12.122, 11.57], [10.286, 10.579, 12.475], [6.662, 9.335, 13.131], [6.307, 5.658, 8.677]], "Te": [[11.969, 13.299, 1.191], [2.109, 4.949, 8.421], [8.599, 10.695, 2.732], [5.469, 1.857, 10.425], [5.362, 6.24, 1.213], [9.904, 7.177, 8.945], [1.04, 10.96, 10.205], [12.225, 4.439, 7.099], [4.622, 4.428, 11.93], [0.335, 9.732, 2.971], [0.103, 8.038, 7.726], [2.19, 12.96, 1.566], [11.265, 6.028, 1.716], [10.611, 6.662, 12.584], [1.772, 1.239, 12.02], [10.462, 10.833, 8.457], [3.944, 8.611, 6.827], [12.688, 5.476, 4.549], [11.975, 12.083, 4.939], [13.426, 0.509, 8.047]]}}, "run_times": ["a learned potential's quench at 0.5 K/ps in LAMMPS, 4 melts to a run, 4 runs (399 to 401 atoms): 7,086 to 7,367 s each on 4 vCPUs (AMD EPYC).", "a learned potential's quench of 6 small cells in LAMMPS (80 atoms): 300 s on 4 vCPUs (AMD EPYC).", "r²SCAN-D3 relaxation, 6 runs (77 to 83 atoms): 137 to 340 s each on 16 vCPUs (AMD EPYC, Intel Xeon).", "r²SCAN-D3 single point, 6 runs (77 to 83 atoms): 11 to 29 s each on 16 vCPUs (AMD EPYC, Intel Xeon).", "HSE06 single point, 6 runs (77 to 83 atoms): 40 to 95 s each on 16 vCPUs (AMD EPYC, Intel Xeon)."]}